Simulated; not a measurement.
{"material": "P-43m Cu₃NbS₄(100) on Amm2 BaTiO₃(100)", "family": "junctions of semiconductors and insulators", "design": {"substrate": "BaTiO3 Amm2", "film": "Cu3NbS4", "fit": 1}, "method": "One abrupt interface between two stoichiometric slabs in vacuum, at 0 K, with the film strained to the substrate. Indices are on the axes of each space group's standard setting. Each crystal was relaxed beforehand in r²SCAN+rVV10 in VASP. The learned potential PET-MAD ranked its faces and endings, and with D3 chose the arrangement, and but for magnetic metals and some other magnets set the film's thinning and inner displacements and each slab's far face, which DFT holds as they are. r²SCAN+rVV10 in our DFT code (PAW, 480 eV, dipole correction) relaxed up to 6 Å on each side of the interface, and the same atoms of each slab alone, for up to three pairs of endings. The values are those of the pair with the highest work of separation less the cost of its two cuts, which is the potential's less what the bare slabs gain in DFT. That pair's bare film is then compared, by its shape, with a table, made once beforehand, of the substrates that this library's calculations relaxed for the same cut of its face. Here the most like of them lies clearly above the lowest in a cell that tiles this one, of those with no more paired anions. So the film is also started from that lowest slab, strained to fit, and relaxed and run in the same way as the search's. It ends 0.12 J/m² lower, so the work of separation, the film's bare levels and the dipole are that film's. The field that carries the film's band edges to the interface in the joined cell is still fitted with the search's own film. Band edges are those of the unstrained bulk crystals in HSE06, plus any spin–orbit shift, lined up by the atoms' potentials in each slab's middle, and followed to the interface along any field there. The spin–orbit shifts of BaTiO₃ and Cu₃NbS₄ are from r²SCAN in VASP.", "check_against_measurements": {"summary": "The valence offsets were compared with published measurements on 103 pairs, whatever face was measured, and the conduction offsets on 40, many of them derived from measured gaps. They were 0.91 and 0.93 eV off (root mean square). Half of the valence offsets were within 0.38 eV, but 19 missed by over 1 eV, and the worst by 3.9 eV. Sorted afterwards, those with a face that is said to be made neutral by a partly filled plane, or with a warning of a field, did no better than predicting no change, and those with a gap of over 6 eV were about 1.2 eV off. The work and the dipole are unchecked. About a fifth of the library was added after this comparison: most of its magnets, ordered alloys and semimetals, every crystal of over 24 atoms, and those with Pr, Nd or a noble gas.", "properties": {"valence offset": {"bar": "missed, with a mean error in a change of 0.92 eV, against a bar of 0.35 and 1.76 for predicting no change", "least_change_taken_as_resolved": "0.95 eV"}, "conduction offset": {"bar": "missed, with a mean error in a change of 0.70 eV, against a bar of 0.35 and 1.42 for predicting no change", "least_change_taken_as_resolved": "0.95 eV"}}}, "warnings": ["Nothing tests how far the two crystals would react in time, or whether this interface could be grown. Other faces, endings or oxygen contents can give very different values."], "caution": "Some of these results are doubtful; see the notes after them.", "substrate": {"formula": "BaTiO3", "space_group": "Amm2", "lattice_lengths_A": [3.972, 5.668, 5.683], "face": "(100)", "cells_in_the_ending": 1, "outer_planes_before_relaxing": "TiO₂, BaO at 2.0 Å", "on_the_relaxed_bare_face": "each element's outermost atom lies at a depth of 0.0 Å for O, 0.1 Å for Ti and 1.9 Å for Ba", "hse06_gap_eV": 3.52, "r2scan_rvv10_gap_without_spin_orbit_coupling_eV": 2.44, "spin_orbit_coupling_included": true, "bare_ionisation_energy_eV": 7.5, "bare_electron_affinity_eV": 3.99}, "film": {"formula": "Cu3NbS4", "space_group": "P-43m", "lattice_lengths_A": [5.448, 5.448, 5.448], "face": "(100)", "cells_in_the_ending": 2, "outer_planes_before_relaxing": "Cu, S₄ at 1.4 Å, Cu₄Nb₂ at 2.7 Å", "on_the_relaxed_bare_face": "each element's outermost atom lies at a depth of 0.0 Å for S, 1.1 Å for Nb and 1.2 Å for Cu", "note": "The lattice lengths are the unstrained crystal's, and the bare levels the strained film's.", "hse06_gap_eV": 2.58, "r2scan_rvv10_gap_without_spin_orbit_coupling_eV": 1.81, "spin_orbit_coupling_included": true, "bare_ionisation_energy_eV": 6.62, "bare_electron_affinity_eV": 4.05}, "fit": "2 cells of Cu₃NbS₄(100) on 4 of BaTiO₃(100), with [011] along [011], in 64.4 Å² and 164 atoms; the film is strained by +4.3% and +4.0% in the plane and −1.2% along its normal", "values": {"valence_offset_eV": 1.09, "conduction_offset_eV": 0.15, "work_of_separation_J_per_m2": 0.75, "shortest_distance_across_A": 1.98, "interface_dipole_eV": 0.21, "alignment": "staggered (type II), with the lower conduction edge in BaTiO₃ and the higher valence edge in Cu₃NbS₄"}, "standard_errors": {"valence_offset_eV": 0.73, "conduction_offset_eV": 0.73, "work_of_separation_J_per_m2": 0.01, "shortest_distance_across_A": 0.09, "interface_dipole_eV": 1.06}, "definitions": {"valence_offset_eV": "The film's valence edge less the substrate's.", "conduction_offset_eV": "The film's conduction edge less the substrate's.", "work_of_separation_J_per_m2": "The energy to part the interface into two relaxed slabs, with the film still strained.", "shortest_distance_across_A": "The shortest distance between an atom of the substrate and one of the film.", "interface_dipole_eV": "How far joining raises the film's levels against the substrate's, from where a common vacuum level puts them.", "standard_errors": "Rough allowances for tied endings or joined cells, a field in a slab, charge in r²SCAN's bands or a semimetal's gap on the k-mesh. They aren't statistical, and leave out the method's own error."}, "search": ["the learned potential PET-MAD, with D3's dispersion, relaxed 32 placings of 2 pairs of endings, and has a work of separation of 0.89 J/m² for this one, against its own bare slabs", "BaTiO₃ ends, before relaxing and in one cell of its face, in TiO₂, BaO at 2.0 Å", "Cu₃NbS₄(100) is made neutral by a partly filled outer plane, and ends, before relaxing and in 2 cells of its face, in Cu, S₄ at 1.4 Å, Cu₄Nb₂ at 2.7 Å"], "other_endings": ["with BaTiO₃ ending in BaO, TiO₂ at 2.0 Å, the search's own cells rank 0.03 J/m² behind in the same DFT, and that pair was taken no further", "another pair of endings ties with the first, in this ranking or in the potential's alone, so its values could have come first"], "bonding": "shortest distance across 1.98 Å (Cu–O, the film's atom first); contacts within 1.17 times their covalent radii and 0.7 Å of both atoms' shortest: Cu–O 3.1 per nm² at 1.98–2.08 Å, S–Ti 6.2 per nm² at 2.66–2.75 Å", "structure": {"cell_A": [[8.027, 0.0, 0.0], [0.021, 8.027, 0.0], [0.0, 0.0, 53.76]], "symbols": "Ba O Ti O O Ba O Ti O O Ba O Ti O O Ba O Ti O O Ba O Ti O O Ba O Ti O O Ba O Ti O O Ba O Ti O O Ba O Ti O O Ba O Ti O O Ba O Ti O O Ba O Ti O O Ba O Ti O O Ba O Ti O O Ba O Ti O O Ba O Ti O O Ba O Ti O O Ba O Ti O O Ba O Ti O O Ba O Ti O O Cu S S S S Cu Cu Nb Cu Cu Nb S S S S Cu Cu S S S S Cu Cu Nb Cu Cu Nb S S S S Cu Cu S S S S Cu Cu Nb Cu Cu Nb S S S S Cu Cu S S S S Cu Cu Nb Cu Cu Nb S S S S Cu", "substrate_atoms": 100, "positions_from_the_learned_potential_A": [[0.03, 8.02, 6.88], [2.07, 2.06, 6.84], [1.98, 1.97, 8.73], [2.05, 0.07, 8.74], [0.07, 2.05, 8.74], [0.01, 0.0, 10.78], [2.07, 2.06, 10.77], [1.97, 1.97, 12.74], [2.06, 0.08, 12.74], [0.09, 2.06, 12.74], [0.01, 0.01, 14.73], [2.07, 2.06, 14.73], [1.97, 1.97, 16.71], [2.06, 0.08, 16.71], [0.09, 2.06, 16.71], [0.01, 0.01, 18.7], [2.07, 2.06, 18.7], [1.96, 1.95, 20.68], [2.06, 0.1, 20.68], [0.11, 2.06, 20.68], [0.0, 0.01, 22.73], [2.08, 2.08, 22.66], [1.92, 2.02, 24.58], [2.11, 0.14, 24.66], [0.14, 2.09, 24.61], [0.02, 4.01, 6.88], [2.08, 6.08, 6.84], [1.99, 5.99, 8.73], [2.06, 4.08, 8.74], [0.08, 6.06, 8.74], [0.02, 4.02, 10.78], [2.08, 6.08, 10.77], [1.98, 5.98, 12.74], [2.07, 4.09, 12.74], [0.1, 6.07, 12.74], [0.02, 4.02, 14.73], [2.08, 6.08, 14.73], [1.98, 5.98, 16.71], [2.07, 4.09, 16.71], [0.1, 6.07, 16.71], [0.02, 4.02, 18.7], [2.08, 6.08, 18.7], [1.96, 5.96, 20.67], [2.07, 4.12, 20.68], [0.12, 6.08, 20.68], [8.01, 4.0, 22.69], [2.09, 6.08, 22.67], [1.9, 5.9, 24.56], [2.07, 4.11, 24.62], [0.12, 6.07, 24.61], [4.04, 8.02, 6.88], [6.08, 2.06, 6.84], [6.0, 1.97, 8.73], [6.06, 0.07, 8.74], [4.08, 2.05, 8.74], [4.02, 0.0, 10.78], [6.08, 2.06, 10.77], [5.98, 1.97, 12.74], [6.07, 0.08, 12.74], [4.1, 2.06, 12.74], [4.02, 0.01, 14.73], [6.08, 2.06, 14.73], [5.98, 1.97, 16.71], [6.07, 0.08, 16.71], [4.1, 2.06, 16.71], [4.02, 0.01, 18.7], [6.08, 2.06, 18.7], [5.96, 1.95, 20.69], [6.08, 0.09, 20.68], [4.11, 2.07, 20.68], [4.02, 0.01, 22.7], [6.09, 2.07, 22.65], [5.94, 1.92, 24.61], [6.1, 0.13, 24.65], [4.16, 2.06, 24.63], [4.03, 4.01, 6.88], [6.09, 6.08, 6.84], [6.01, 5.99, 8.73], [6.07, 4.08, 8.74], [4.09, 6.06, 8.74], [4.03, 4.02, 10.78], [6.09, 6.08, 10.77], [5.99, 5.98, 12.74], [6.08, 4.09, 12.74], [4.11, 6.07, 12.74], [4.03, 4.02, 14.73], [6.09, 6.08, 14.73], [5.99, 5.98, 16.71], [6.08, 4.09, 16.71], [4.11, 6.07, 16.71], [4.03, 4.02, 18.7], [6.09, 6.08, 18.7], [5.97, 5.97, 20.68], [6.08, 4.12, 20.68], [4.12, 6.08, 20.68], [4.04, 4.02, 22.73], [6.09, 6.09, 22.67], [6.02, 5.94, 24.6], [6.08, 4.16, 24.62], [4.16, 6.17, 24.7], [0.3, 2.16, 46.92], [0.3, 0.24, 45.76], [0.31, 4.08, 45.75], [4.32, 4.16, 45.72], [4.31, 0.15, 45.71], [6.27, 0.19, 44.44], [2.37, 0.2, 44.44], [0.31, 2.16, 44.42], [2.38, 4.11, 44.44], [6.27, 4.12, 44.44], [4.33, 6.17, 44.6], [2.21, 2.15, 43.12], [6.43, 2.16, 43.12], [6.21, 6.17, 43.23], [2.45, 6.17, 43.23], [0.3, 2.15, 41.76], [4.33, 6.17, 41.83], [0.31, 0.25, 40.4], [0.31, 4.06, 40.4], [4.33, 4.26, 40.4], [4.31, 0.05, 40.4], [6.32, 0.15, 39.11], [2.32, 0.15, 39.09], [0.31, 2.15, 39.1], [2.32, 4.16, 39.11], [6.34, 4.16, 39.09], [4.33, 6.17, 39.1], [2.22, 2.16, 37.79], [6.43, 2.15, 37.79], [6.24, 6.17, 37.79], [2.43, 6.17, 37.79], [0.31, 2.15, 36.4], [4.33, 6.17, 36.4], [0.31, 0.25, 35.02], [0.31, 4.06, 35.02], [4.33, 4.26, 35.02], [4.31, 0.05, 35.02], [6.32, 0.15, 33.72], [2.32, 0.15, 33.71], [0.31, 2.15, 33.71], [2.32, 4.16, 33.72], [6.34, 4.16, 33.71], [4.33, 6.17, 33.71], [2.22, 2.16, 32.41], [6.43, 2.15, 32.41], [6.24, 6.17, 32.41], [2.43, 6.17, 32.41], [0.31, 2.16, 31.0], [4.34, 6.16, 31.02], [0.31, 0.3, 29.64], [0.31, 4.02, 29.65], [4.33, 4.28, 29.69], [4.32, 0.01, 29.69], [6.31, 0.16, 28.44], [2.35, 0.2, 28.41], [0.29, 2.16, 28.26], [2.35, 4.12, 28.5], [6.32, 4.17, 28.44], [4.34, 6.16, 28.33], [2.38, 2.18, 27.21], [6.23, 2.17, 27.25], [6.39, 6.17, 27.25], [2.22, 6.16, 27.29], [3.47, 7.58, 26.01]], "relaxed_positions_A": [[0.03, 8.02, 6.88], [2.07, 2.06, 6.84], [1.98, 1.97, 8.73], [2.05, 0.07, 8.74], [0.07, 2.05, 8.74], [0.01, 0.0, 10.78], [2.07, 2.06, 10.77], [1.97, 1.97, 12.74], [2.06, 0.08, 12.74], [0.09, 2.06, 12.74], [0.01, 0.01, 14.73], [2.07, 2.06, 14.73], [1.97, 1.97, 16.71], [2.06, 0.08, 16.71], [0.09, 2.06, 16.71], [0.01, 0.01, 18.7], [2.07, 2.06, 18.7], [1.96, 1.95, 20.67], [2.06, 0.09, 20.68], [0.1, 2.06, 20.68], [0.0, 0.01, 22.73], [2.08, 2.07, 22.66], [1.93, 2.01, 24.57], [2.12, 0.13, 24.67], [0.15, 2.08, 24.62], [0.02, 4.01, 6.88], [2.08, 6.08, 6.84], [1.99, 5.99, 8.73], [2.06, 4.08, 8.74], [0.08, 6.06, 8.74], [0.02, 4.02, 10.78], [2.08, 6.08, 10.77], [1.98, 5.98, 12.74], [2.07, 4.09, 12.74], [0.1, 6.07, 12.74], [0.02, 4.02, 14.73], [2.08, 6.08, 14.73], [1.98, 5.98, 16.71], [2.07, 4.09, 16.71], [0.1, 6.07, 16.71], [0.02, 4.02, 18.7], [2.08, 6.08, 18.7], [1.97, 5.96, 20.66], [2.07, 4.11, 20.68], [0.11, 6.07, 20.69], [8.02, 4.01, 22.69], [2.1, 6.07, 22.68], [1.91, 5.9, 24.56], [2.09, 4.1, 24.62], [0.12, 6.07, 24.6], [4.04, 8.02, 6.88], [6.08, 2.06, 6.84], [6.0, 1.97, 8.73], [6.06, 0.07, 8.74], [4.08, 2.05, 8.74], [4.02, 0.0, 10.78], [6.08, 2.06, 10.77], [5.98, 1.97, 12.74], [6.07, 0.08, 12.74], [4.1, 2.06, 12.74], [4.02, 0.01, 14.73], [6.08, 2.06, 14.73], [5.98, 1.97, 16.71], [6.07, 0.08, 16.71], [4.1, 2.06, 16.71], [4.02, 0.01, 18.7], [6.08, 2.06, 18.7], [5.97, 1.95, 20.68], [6.07, 0.09, 20.68], [4.11, 2.06, 20.68], [4.03, 0.01, 22.7], [6.09, 2.07, 22.66], [5.95, 1.93, 24.6], [6.09, 0.13, 24.66], [4.15, 2.04, 24.64], [4.03, 4.01, 6.88], [6.09, 6.08, 6.84], [6.01, 5.99, 8.73], [6.07, 4.08, 8.74], [4.09, 6.06, 8.74], [4.03, 4.02, 10.78], [6.09, 6.08, 10.77], [5.99, 5.98, 12.74], [6.08, 4.09, 12.74], [4.11, 6.07, 12.74], [4.03, 4.02, 14.73], [6.09, 6.08, 14.73], [5.99, 5.98, 16.71], [6.08, 4.09, 16.71], [4.11, 6.07, 16.71], [4.03, 4.02, 18.7], [6.09, 6.08, 18.7], [5.98, 5.97, 20.68], [6.08, 4.11, 20.68], [4.12, 6.07, 20.68], [4.04, 4.02, 22.73], [6.09, 6.09, 22.67], [6.02, 5.94, 24.6], [6.08, 4.16, 24.62], [4.16, 6.18, 24.71], [0.29, 2.16, 46.89], [0.29, 0.23, 45.73], [0.3, 4.07, 45.72], [4.31, 4.15, 45.69], [4.3, 0.15, 45.68], [6.26, 0.19, 44.41], [2.36, 0.19, 44.41], [0.3, 2.15, 44.39], [2.37, 4.11, 44.41], [6.26, 4.11, 44.41], [4.32, 6.16, 44.57], [2.2, 2.15, 43.09], [6.42, 2.15, 43.09], [6.2, 6.16, 43.2], [2.44, 6.17, 43.2], [0.29, 2.15, 41.73], [4.32, 6.16, 41.8], [0.3, 0.24, 40.37], [0.3, 4.05, 40.37], [4.32, 4.25, 40.37], [4.3, 0.04, 40.37], [6.31, 0.14, 39.08], [2.31, 0.14, 39.06], [0.3, 2.15, 39.07], [2.31, 4.16, 39.08], [6.33, 4.16, 39.06], [4.32, 6.16, 39.07], [2.21, 2.16, 37.76], [6.42, 2.15, 37.76], [6.23, 6.17, 37.76], [2.42, 6.16, 37.76], [0.3, 2.15, 36.37], [4.32, 6.16, 36.37], [0.3, 0.24, 34.99], [0.3, 4.05, 34.99], [4.32, 4.25, 34.99], [4.3, 0.04, 34.99], [6.31, 0.14, 33.69], [2.31, 0.14, 33.68], [0.3, 2.15, 33.68], [2.31, 4.16, 33.69], [6.33, 4.16, 33.68], [4.32, 6.16, 33.68], [2.21, 2.16, 32.38], [6.42, 2.15, 32.38], [6.23, 6.17, 32.38], [2.42, 6.16, 32.38], [0.3, 2.16, 30.97], [4.32, 6.15, 30.98], [0.3, 0.3, 29.62], [0.3, 4.02, 29.64], [4.31, 4.28, 29.66], [4.32, 0.01, 29.67], [6.3, 0.17, 28.42], [2.34, 0.19, 28.41], [0.28, 2.17, 28.23], [2.33, 4.12, 28.48], [6.31, 4.17, 28.44], [4.33, 6.18, 28.27], [2.38, 2.18, 27.21], [6.2, 2.17, 27.24], [6.41, 6.17, 27.24], [2.19, 6.17, 27.27], [3.48, 7.63, 26.03]], "largest_force_eV_per_A": 0.015}, "notes_on_the_results": {"warnings": ["In the slab of Cu₃NbS₄, the elements' potentials have shifted from the bulk's by amounts that differ by 0.45 eV, and their mean places its edges.", "Cu₃NbS₄'s bare levels, and so the dipole, are those of its partly filled plane, and may be far from a real surface's. So may the line-up, where the crystals hardly bond.", "The joined cell has rearranged, moving an atom of Cu in Cu₃NbS₄ by 1.7 Å, and another search could end elsewhere.", "Alone, the slab of Cu₃NbS₄ has rearranged, moving an atom of Cu by 4.0 Å. Its bare levels are that slab's, and the work is measured against it.", "The joined cell is the search's own, and wasn't started again from the lower bare film, so it may not be the lowest. A lower one would have a higher work, and could have another line-up and dipole.", "The comparison with measurements had each search's own bare slabs and joined cell, so it doesn't test a work that is found this way."]}, "run_times": ["structure search with the learned potential PET-MAD and D3 (164 atoms): 341 s on 16 vCPUs (AMD EPYC).", "r²SCAN+rVV10 potentials and edges of a bulk crystal in our DFT code, 2 runs (5 to 8 atoms): 8 to 17 s each on 16 vCPUs (Intel Xeon).", "HSE06 band edges of a bulk crystal in our DFT code, 2 runs (5 to 8 atoms): 19 to 28 s each on 16 vCPUs (AMD EPYC, Intel Xeon).", "r²SCAN+rVV10 relaxation of a slab in our DFT code, 5 runs (64 to 164 atoms): 49 to 467 s each on 16 vCPUs (AMD EPYC).", "r²SCAN+rVV10 single point of a slab in our DFT code, 5 runs (64 to 164 atoms): 44 to 681 s each on 16 vCPUs (AMD EPYC, Intel Xeon).", "r²SCAN+rVV10 relaxation of the film that starts from the table's slab in our DFT code (64 atoms): 171 s on 16 vCPUs (Intel Xeon).", "r²SCAN+rVV10 single point of the film that starts from the table's slab in our DFT code (64 atoms): 74 s on 16 vCPUs (Intel Xeon).", "HSE06 band edges of BaTiO₃, at listed points and over the zone, in our DFT code (5 atoms): 12 s on 16 vCPUs (Intel Xeon).", "HSE06 band edges of Cu₃NbS₄, at listed points and over the zone, in our DFT code (8 atoms): 17 s on 16 vCPUs (AMD EPYC)."]}